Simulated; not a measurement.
{"material": "Fd-3m NdPt₂(110) on Fm-3m CaF₂(110)", "family": "metals on semiconductors and insulators", "design": {"substrate": "CaF2", "film": "NdPt2", "fit": 1}, "method": "One abrupt interface between two stoichiometric slabs in vacuum, at 0 K, with the film strained to the substrate. Indices are on the axes of each space group's standard setting. Each crystal was relaxed beforehand in r²SCAN+rVV10 in VASP. The learned potential PET-MAD ranked its faces and endings, and with D3 chose the arrangement, and but for magnetic metals and some other magnets set the film's thinning and inner displacements and each slab's far face, which DFT holds as they are. r²SCAN+rVV10 in our DFT code (PAW, 480 eV, dipole correction) relaxed up to 6 Å on each side of the interface, and the same atoms of each slab alone, for up to three pairs of endings. The values are those of the pair with the highest work of separation less the cost of its two cuts, which is the potential's less what the bare slabs gain in DFT. Band edges are those of the unstrained bulk crystals in HSE06, plus any spin–orbit shift from r²SCAN in VASP, lined up by the atoms' potentials in each slab's middle, and followed to the interface along any field there.", "check_against_measurements": {"summary": "The barriers were compared with published measurements on 249 pairs, whatever face was measured and with a pair's two barriers related by its measured gap, and were 0.45 eV off for electrons and 0.53 for holes (root mean square), with the largest misses on wide gaps. Their differences between two substrates under one metal beat predicting none, though for electrons only narrowly without the gaps of over 5 eV, but those between two metals on one substrate didn't: they were 0.44 eV off against 0.38, though 70% of those measured at 0.2 eV or more had the right sign. The works were compared with those of 62 pairs, mostly from liquid drops on ceramics or glass and then raised by 28% (the median by which the solid metals' calculated surface energies exceed their liquids' measured surface tensions), and were 0.76 J/m² too high on average, most of all on nitrides, SiC and diamond, and their differences were worse than predicting none (1.04 against 0.54 J/m²). The dipole is unchecked. Where two metals' barriers were calculated to differ by 0.65 eV or more, the measured difference was typically a third of that, so a ranking of metals is the calculation's, and may not hold in real contacts. The 25 electron barriers that were calculated at 0.6 eV or less, with 1.5 eV or more for holes, were 0.5 eV too low on average. About a fifth of the library was added after this comparison: most of its magnets, ordered alloys and semimetals, every crystal of over 24 atoms, and those with Pr, Nd or a noble gas. Eleven electron barriers with those metals, seven of them Cr's, were then 0.77 eV off, or 0.43 without Cr on BN, which was 2.2 eV too low. Three more were stopped unfinished.", "properties": {"electron barrier": {"bar": "missed, with an error in a change of substrate of 0.63 eV, against a bar of 0.40 and 1.31 for predicting no change", "least_change_taken_as_resolved": "0.65 eV"}, "hole barrier": {"bar": "missed, with an error in a change of substrate of 0.80 eV, against a bar of 0.40 and 1.71 for predicting no change", "least_change_taken_as_resolved": "0.8 eV"}}, "failed": {"a barrier's change between two metals on one substrate": "an error of 0.44 eV, against a bar of 0.40 and 0.38 for predicting no change", "work of separation": "an error in a change of 1.04 J/m², against a bar of 0.45 and 0.54 for predicting no change"}}, "known_limit": "Against measurements of liquid metals on crystals with a gap, this method's works of separation did worse than predicting no change. They are those of ideal, clean faces, and can be many times the measured ones, above all on diamond, SiC and nitrides. Our DFT code often warns that a k-mesh, which is shifted off Γ, lacks the crystal's symmetry. For 107 bulk crystals with that warning, the HSE06 gaps were within 0.1 eV of VASP's. Its effect on the slabs is untested.", "warnings": ["The 4f electrons of Nd are held in the core, as for a trivalent atom, by pslibrary's PAW files with an added f projector that was set by agreement with VASP.", "Nothing tests how far the two crystals would react in time, or whether this interface could be grown. Other faces, endings or oxygen contents can give very different values."], "caution": "Some of these results are doubtful; see the notes after them.", "substrate": {"formula": "CaF2", "space_group": "Fm-3m", "lattice_lengths_A": [5.427, 5.427, 5.427], "face": "(110)", "cells_in_the_ending": 1, "outer_planes_before_relaxing": "CaF₂, CaF₂ at 1.9 Å", "on_the_relaxed_bare_face": "each element's outermost atom lies at a depth of 0.0 Å for F and 0.2 Å for Ca", "hse06_gap_eV": 9.49, "r2scan_rvv10_gap_without_spin_orbit_coupling_eV": 7.94, "spin_orbit_coupling_included": false, "bare_ionisation_energy_eV": 8.78, "bare_electron_affinity_eV": -0.71}, "film": {"formula": "NdPt2", "space_group": "Fd-3m", "lattice_lengths_A": [7.74, 7.74, 7.74], "face": "(110)", "cells_in_the_ending": 1, "outer_planes_before_relaxing": "Pt, Nd₂Pt₂ at 1.4 Å, Pt₂ at 2.7 Å (the cut goes through a plane of Pt₂, and leaves it partly filled, with Pt)", "on_the_relaxed_bare_face": "each element's outermost atom lies at a depth of 0.0 Å for Pt and 1.0 Å for Nd", "note": "The lattice lengths are the unstrained crystal's, and the bare levels the strained film's.", "bare_work_function_eV": 3.99}, "fit": "1 cell of NdPt₂(110) on 2 of CaF₂(110), with [1-10] along [001], in 41.6 Å² and 90 atoms; the film is strained by −0.8% and −0.8% in the plane and +1.1% along its normal", "values": {"electron_barrier_eV": 2.78, "hole_barrier_eV": 6.71, "work_of_separation_J_per_m2": 0.97, "shortest_distance_across_A": 2.38, "interface_dipole_eV": 1.92}, "standard_errors": {}, "definitions": {"electron_barrier_eV": "The substrate's conduction edge less the Fermi level.", "hole_barrier_eV": "The Fermi level less the substrate's valence edge.", "work_of_separation_J_per_m2": "The energy to part the interface into two relaxed slabs, with the film still strained.", "shortest_distance_across_A": "The shortest distance between an atom of the substrate and one of the film.", "interface_dipole_eV": "How far joining raises the film's levels against the substrate's, from where a common vacuum level puts them."}, "search": ["the learned potential PET-MAD, with D3's dispersion, relaxed 30 placings of 3 pairs of endings, and has a work of separation of 1.27 J/m² for this one", "CaF₂ ends, before relaxing and in one cell of its face, in CaF₂, CaF₂ at 1.9 Å", "NdPt₂ ends, before relaxing and in one cell of its face, in Pt, Nd₂Pt₂ at 1.4 Å, Pt₂ at 2.7 Å (the cut goes through a plane of Pt₂, and leaves it partly filled, with Pt)", "the potential has no spin, and was given La in place of Nd"], "other_endings": ["in the same DFT with NdPt₂ ending in Pt₂, Nd₂Pt₂ at 1.4 Å, Pt₂ at 2.7 Å, which ranks 0.11 J/m² behind: electron barrier 2.79 eV, hole barrier 6.70 eV, dipole +1.45 eV and work of separation 0.92 J/m², with a bare work function of 3.53 eV for NdPt₂ and Pt–F nearest across (its joined cell's furthest atom, of Nd, moved 0.49 Å; less sure, for a rearranged bare slab)", "in the same DFT with NdPt₂ ending in Nd₂Pt₂, Pt₂ at 1.4 Å, Nd₂Pt₂ at 2.7 Å, which ranks 0.14 J/m² behind: electron barrier 1.63 eV, hole barrier 7.86 eV, dipole +2.06 eV and work of separation 0.93 J/m², with a bare work function of 2.98 eV for NdPt₂ and Nd–F nearest across (its joined cell's furthest atom, of F, moved 1.47 Å; less sure, for a rearranged joined cell and the start of a reaction or of mixing)"], "bonding": "shortest distance across 2.38 Å (Nd–F, the film's atom first); contacts within 1.17 times their covalent radii and 0.7 Å of both atoms' shortest: Nd–F 4.8 per nm² at 2.38–2.41 Å, Pt–Ca 4.8 per nm² at 3.20–3.32 Å, Nd–Ca 2.4 per nm² at 3.68 Å", "structure": {"cell_A": [[0.0, 5.427, 0.0], [-7.675, 0.0, 0.0], [0.0, 0.0, 46.08]], "symbols": "Ca F F Ca F F Ca F F Ca F F Ca F F Ca F F Ca F F Ca F F Ca F F Ca F F Ca F F Ca F F Ca F F Ca F F Ca F F Ca F F Ca F F Ca F F Ca F F Ca F F Pt Nd Nd Pt Pt Pt Pt Nd Nd Pt Pt Pt Pt Nd Nd Pt Pt Pt Pt Nd Nd Pt Pt Pt Pt Nd Nd Pt Pt Pt", "substrate_atoms": 60, "positions_from_the_learned_potential_A": [[-1.92, 2.71, 6.78], [-3.83, 4.0, 6.6], [-3.83, 1.43, 6.59], [-3.84, 5.43, 8.45], [-1.92, 1.35, 8.55], [-1.92, 4.08, 8.55], [-1.92, 2.71, 10.47], [-3.84, 4.07, 10.43], [-3.84, 1.35, 10.43], [-3.84, 0.0, 12.36], [-1.92, 1.36, 12.36], [-1.92, 4.07, 12.36], [-1.92, 2.71, 14.28], [-3.84, 4.07, 14.28], [-3.84, 1.36, 14.28], [-3.84, 0.0, 16.2], [-1.92, 1.36, 16.2], [-1.92, 4.07, 16.2], [-1.92, 2.71, 18.12], [-3.84, 4.07, 18.12], [-3.84, 1.36, 18.12], [-3.82, 5.42, 19.96], [-1.91, 1.37, 20.06], [-1.88, 4.08, 20.16], [-1.88, 2.7, 21.99], [-3.89, 4.04, 22.01], [-3.78, 1.37, 21.91], [-3.87, 0.07, 23.7], [-1.89, 1.24, 23.98], [-2.1, 3.97, 24.18], [-5.75, 2.71, 6.78], [-7.67, 4.0, 6.6], [-7.67, 1.43, 6.59], [-7.67, 5.43, 8.45], [-5.75, 1.35, 8.55], [-5.75, 4.08, 8.55], [-5.76, 2.71, 10.47], [-7.67, 4.07, 10.43], [-7.67, 1.35, 10.43], [0.0, 0.0, 12.36], [-5.76, 1.36, 12.36], [-5.76, 4.07, 12.36], [-5.76, 2.71, 14.28], [0.0, 4.07, 14.28], [-7.67, 1.36, 14.28], [-7.67, 0.0, 16.2], [-5.76, 1.36, 16.2], [-5.76, 4.07, 16.2], [-5.76, 2.71, 18.12], [-7.67, 4.07, 18.12], [0.0, 1.36, 18.12], [-0.01, 0.02, 19.99], [-5.76, 1.33, 20.06], [-5.79, 4.07, 20.09], [-5.79, 2.65, 21.89], [-7.61, 4.01, 22.28], [-0.07, 1.29, 21.99], [-7.56, 5.4, 24.09], [-5.78, 1.33, 23.68], [-5.54, 4.33, 24.59], [-5.56, 1.87, 39.49], [-2.69, 1.86, 38.89], [-5.13, 4.58, 38.7], [-0.17, 0.49, 38.16], [-0.17, 3.24, 38.16], [-2.39, 4.58, 37.44], [-5.9, 1.86, 36.88], [-6.8, 4.57, 35.56], [-1.23, 1.86, 35.64], [-3.93, 3.22, 35.65], [-3.94, 0.49, 35.64], [-5.81, 1.86, 34.16], [-2.01, 4.57, 34.24], [-2.96, 1.86, 32.81], [-4.9, 4.57, 32.81], [-0.1, 0.5, 32.81], [-0.09, 3.22, 32.8], [-1.98, 4.57, 31.37], [-5.87, 1.87, 31.43], [-6.85, 4.59, 30.05], [-1.32, 1.88, 29.74], [-3.95, 3.24, 30.03], [-3.94, 0.49, 30.06], [-5.86, 1.83, 28.74], [-2.15, 4.6, 28.37], [-2.21, 2.38, 26.09], [-4.89, 4.67, 27.1], [-0.15, 0.63, 27.23], [-7.57, 3.38, 27.36], [-5.19, 1.87, 26.2]], "relaxed_positions_A": [[-1.92, 2.71, 6.78], [-3.83, 4.0, 6.6], [-3.83, 1.43, 6.59], [-3.84, 5.43, 8.45], [-1.92, 1.35, 8.55], [-1.92, 4.08, 8.55], [-1.92, 2.71, 10.47], [-3.84, 4.07, 10.43], [-3.84, 1.35, 10.43], [-3.84, 0.0, 12.36], [-1.92, 1.36, 12.36], [-1.92, 4.07, 12.36], [-1.92, 2.71, 14.28], [-3.84, 4.07, 14.28], [-3.84, 1.36, 14.28], [-3.84, 0.0, 16.2], [-1.92, 1.36, 16.2], [-1.92, 4.07, 16.2], [-1.92, 2.71, 18.12], [-3.84, 4.07, 18.12], [-3.84, 1.36, 18.12], [-3.84, 5.42, 20.0], [-1.92, 1.35, 20.01], [-1.9, 4.05, 20.03], [-1.9, 2.67, 21.93], [-3.79, 4.04, 21.89], [-3.78, 1.35, 21.9], [-3.9, -0.03, 23.69], [-1.89, 1.2, 23.93], [-1.98, 3.88, 24.04], [-5.75, 2.71, 6.78], [-7.67, 4.0, 6.6], [-7.67, 1.43, 6.59], [-7.67, 5.43, 8.45], [-5.75, 1.35, 8.55], [-5.75, 4.08, 8.55], [-5.76, 2.71, 10.47], [-7.67, 4.07, 10.43], [-7.67, 1.35, 10.43], [0.0, 0.0, 12.36], [-5.76, 1.36, 12.36], [-5.76, 4.07, 12.36], [-5.76, 2.71, 14.28], [0.0, 4.07, 14.28], [-7.67, 1.36, 14.28], [-7.67, 0.0, 16.2], [-5.76, 1.36, 16.2], [-5.76, 4.07, 16.2], [-5.76, 2.71, 18.12], [-7.67, 4.07, 18.12], [0.0, 1.36, 18.12], [-0.0, -0.0, 20.05], [-5.76, 1.35, 20.04], [-5.77, 4.06, 20.05], [-5.78, 2.69, 21.97], [-7.73, 4.06, 22.01], [-0.07, 1.32, 21.95], [-7.59, 5.31, 23.95], [-5.8, 1.19, 23.62], [-5.71, 4.04, 23.82], [-5.35, 1.94, 39.25], [-2.49, 1.94, 38.65], [-4.92, 4.65, 38.45], [0.03, 0.56, 37.92], [0.03, 3.31, 37.91], [-2.19, 4.65, 37.19], [-5.7, 1.93, 36.63], [-6.6, 4.64, 35.32], [-1.02, 1.93, 35.4], [-3.73, 3.29, 35.4], [-3.74, 0.56, 35.4], [-5.61, 1.93, 33.91], [-1.81, 4.64, 34.0], [-2.76, 1.93, 32.56], [-4.7, 4.65, 32.56], [0.1, 0.58, 32.56], [0.11, 3.29, 32.56], [-1.8, 4.65, 31.18], [-5.67, 1.94, 31.24], [-6.7, 4.67, 29.89], [-1.07, 1.97, 29.56], [-3.78, 3.32, 29.87], [-3.75, 0.59, 29.9], [-5.69, 1.92, 28.58], [-1.87, 4.66, 28.29], [-2.12, 2.42, 25.95], [-4.62, 4.79, 27.24], [0.08, 0.7, 27.05], [-7.36, 3.45, 27.13], [-5.05, 2.01, 26.04]], "largest_force_eV_per_A": 0.077}, "notes_on_the_results": {"warnings": ["The joined cell has rearranged, moving an atom of Nd in NdPt₂ by 1.3 Å, and another search could end elsewhere."]}, "run_times": ["structure search with the learned potential PET-MAD and D3 (90 atoms): 259 s on 16 vCPUs (AMD EPYC).", "r²SCAN+rVV10 potentials and edges of a bulk crystal in our DFT code (3 atoms): 9 s on 16 vCPUs (Intel Xeon).", "HSE06 band edges of a bulk crystal in our DFT code (3 atoms): 5 s on 16 vCPUs (Intel Xeon).", "r²SCAN+rVV10 relaxation of a slab in our DFT code, 3 runs (90 atoms): 526 to 656 s each on 16 vCPUs (AMD EPYC).", "r²SCAN+rVV10 single point of a slab in our DFT code, 7 runs (30 to 90 atoms): 33 to 142 s each on 16 vCPUs (AMD EPYC, Intel Xeon).", "r²SCAN+rVV10 relaxation of a slab in our DFT code, 4 runs (30 to 60 atoms): 38 to 82 s each on 16 vCPUs (AMD EPYC, Intel Xeon)."]}